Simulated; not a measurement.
{"series": "Wet etching by OH⁻, with 3 further water molecules: MH₂(OH)–M′H₃", "what_changes": "the elements M and M′", "about": "These values are gathered from the members' own records, and the series may have further members that aren't given here. A pair of members is compared in the methods that have both. The methods disagree on it if two put it in opposite orders, each by more than any stated margin, and it's otherwise too close to tell if one is within that margin. Signs are counted likewise. A percentage is null where the mean size is within the margin. Agreement between methods doesn't show that they're right.", "quantities": [{"quantity": "the free-energy barrier at 25 °C, in kJ/mol, as the largest rise from the separate reactants, their complex or an intermediate", "methods_and_checks": ["Each cluster is a free molecule, whose name gives the bond that breaks after a dash, or as atoms 1 and 2 of its SMILES, and one step's rate isn't a film's etch rate. The functionals' values are def2-TZVPD single points by PySCF 2.15.1, in SMD water unless another continuum is named, on B3LYP-D4's structures, which a learned potential proposed, and with B3LYP-D4's vibrations. Any CCSD(T) is Psi4 1.11's DLPNO, with MP2's correction to the basis limit and ωB97M-V's solvation. The separate reactants are the cluster alone, and the etchant with its waters, each at 1 mol/L but for water, which is pure. Every method's barrier is along the path whose top is the lowest found by ωB97M-V, though it may start from a minimum beside that path, and every method's highest free energy is on that same path, which needn't be the lowest by the other methods. These calculations missed their check against measurements. ωB97M-V's barriers are 13 kJ/mol (17%) off on average for molecules in water, and order 49 of 53 clearly different pairs rightly, but its differences are about as far off as the measured ones are large. Against films' etch rates it's 27 kJ/mol (30%) off for Si, Ge and their compounds, and 44 (54%) too low for metals' oxides. It orders only 24 of 35 clear pairs of films rightly, and wrongly makes nitride faster than silica in dilute HF, and Ge slower than Si in H₂O₂.", "Water's own path also runs in such a bath, so a barrier above water's doesn't mean that this etchant slows the step."], "members": [{"member": "SiH₂(OH)–SiH₃", "note": "Associative.", "ωB97M-V": 50.0, "PBE0-D3(BJ)": 53.0, "r²SCAN-D4": 50.1, "LC-ωPBE-D3(BJ)": 51.5, "CCSD(T)": 58.5, "ωB97M-V in C-PCM": 47.8}, {"member": "SiH₂(OH)–GeH₃", "note": "Associative.", "ωB97M-V": 59.2, "PBE0-D3(BJ)": 63.0, "r²SCAN-D4": 57.3, "LC-ωPBE-D3(BJ)": 62.3, "CCSD(T)": 69.0, "ωB97M-V in C-PCM": 54.8}, {"member": "GeH₂(OH)–SiH₃", "note": "Associative.", "ωB97M-V": 87.6, "PBE0-D3(BJ)": 90.6, "r²SCAN-D4": 90.8, "LC-ωPBE-D3(BJ)": 105.4, "CCSD(T)": 96.3, "ωB97M-V in C-PCM": 79.7}, {"member": "GeH₂(OH)–GeH₃", "note": "Associative.", "ωB97M-V": 78.4, "PBE0-D3(BJ)": 75.3, "r²SCAN-D4": 69.7, "LC-ωPBE-D3(BJ)": 87.9, "ωB97M-V in C-PCM": 63.5}, {"member": "SiH₂(OH)–SnH₃", "note": "Associative.", "ωB97M-V": 52.9, "PBE0-D3(BJ)": 58.0, "r²SCAN-D4": 55.5, "LC-ωPBE-D3(BJ)": 55.0, "CCSD(T)": 59.8, "ωB97M-V in C-PCM": 49.1}, {"member": "GeH₂(OH)–SnH₃", "note": "Direct.", "ωB97M-V": 77.1, "PBE0-D3(BJ)": 76.8, "r²SCAN-D4": 70.3, "LC-ωPBE-D3(BJ)": 86.0, "ωB97M-V in C-PCM": 72.7}], "agreement": {"margin": 4.0, "all methods": {"on_each_member's_sign": {"agree": 6, "disagree": 0}, "on_each_pair's_order": {"agree": 12, "disagree": 0, "too_close_to_tell": 3}}, "PBE0-D3(BJ) against ωB97M-V": {"on_each_member's_sign": {"agree": 6, "disagree": 0}, "on_each_pair's_order": {"agree": 13, "disagree": 0, "too_close_to_tell": 2}, "mean_difference": 1.92, "mean_absolute_difference_as_percent_of_the_mean_size": 4.5, "mean_absolute_difference_in_changes_between_members_as_percent_of_their_mean_size": 18.9}, "r²SCAN-D4 against ωB97M-V": {"on_each_member's_sign": {"agree": 6, "disagree": 0}, "on_each_pair's_order": {"agree": 12, "disagree": 0, "too_close_to_tell": 3}, "mean_difference": -1.92, "mean_absolute_difference_as_percent_of_the_mean_size": 5.8, "mean_absolute_difference_in_changes_between_members_as_percent_of_their_mean_size": 31.8}, "LC-ωPBE-D3(BJ) against ωB97M-V": {"on_each_member's_sign": {"agree": 6, "disagree": 0}, "on_each_pair's_order": {"agree": 13, "disagree": 0, "too_close_to_tell": 2}, "mean_difference": 7.15, "mean_absolute_difference_as_percent_of_the_mean_size": 10.6, "mean_absolute_difference_in_changes_between_members_as_percent_of_their_mean_size": 38.8}, "ωB97M-V in C-PCM against ωB97M-V": {"on_each_member's_sign": {"agree": 6, "disagree": 0}, "on_each_pair's_order": {"agree": 13, "disagree": 0, "too_close_to_tell": 2}, "mean_difference": -6.27, "mean_absolute_difference_as_percent_of_the_mean_size": 9.3, "mean_absolute_difference_in_changes_between_members_as_percent_of_their_mean_size": 26.8}, "CCSD(T) against ωB97M-V": {"on_each_member's_sign": {"agree": 4, "disagree": 0}, "on_each_pair's_order": {"agree": 5, "disagree": 0, "too_close_to_tell": 1}, "mean_difference": 8.47, "mean_absolute_difference_as_percent_of_the_mean_size": 13.6, "mean_absolute_difference_in_changes_between_members_as_percent_of_their_mean_size": 7.5}}}, {"quantity": "the path's highest free energy above the separate reactants at 25 °C, in kJ/mol", "methods_and_checks": ["Each cluster is a free molecule, whose name gives the bond that breaks after a dash, or as atoms 1 and 2 of its SMILES, and one step's rate isn't a film's etch rate. The functionals' values are def2-TZVPD single points by PySCF 2.15.1, in SMD water unless another continuum is named, on B3LYP-D4's structures, which a learned potential proposed, and with B3LYP-D4's vibrations. Any CCSD(T) is Psi4 1.11's DLPNO, with MP2's correction to the basis limit and ωB97M-V's solvation. The separate reactants are the cluster alone, and the etchant with its waters, each at 1 mol/L but for water, which is pure. Every method's barrier is along the path whose top is the lowest found by ωB97M-V, though it may start from a minimum beside that path, and every method's highest free energy is on that same path, which needn't be the lowest by the other methods. These calculations missed their check against measurements. ωB97M-V's barriers are 13 kJ/mol (17%) off on average for molecules in water, and order 49 of 53 clearly different pairs rightly, but its differences are about as far off as the measured ones are large. Against films' etch rates it's 27 kJ/mol (30%) off for Si, Ge and their compounds, and 44 (54%) too low for metals' oxides. It orders only 24 of 35 clear pairs of films rightly, and wrongly makes nitride faster than silica in dilute HF, and Ge slower than Si in H₂O₂.", "Water's own path also runs in such a bath, so a barrier above water's doesn't mean that this etchant slows the step."], "members": [{"member": "SiH₂(OH)–SiH₃", "PBE0-D3(BJ)": 42.2, "r²SCAN-D4": 33.4, "LC-ωPBE-D3(BJ)": 47.7, "CCSD(T)": 46.5, "ωB97M-V in C-PCM": 33.4}, {"member": "SiH₂(OH)–GeH₃", "PBE0-D3(BJ)": 45.5, "r²SCAN-D4": 37.2, "LC-ωPBE-D3(BJ)": 50.7, "CCSD(T)": 49.9, "ωB97M-V in C-PCM": 35.6}, {"member": "GeH₂(OH)–SiH₃", "ωB97M-V": 87.6, "PBE0-D3(BJ)": 90.6, "r²SCAN-D4": 90.8, "LC-ωPBE-D3(BJ)": 105.4, "CCSD(T)": 96.3, "ωB97M-V in C-PCM": 79.7}, {"member": "GeH₂(OH)–GeH₃", "ωB97M-V": 78.4, "PBE0-D3(BJ)": 75.3, "r²SCAN-D4": 69.7, "LC-ωPBE-D3(BJ)": 87.9, "ωB97M-V in C-PCM": 63.5}, {"member": "SiH₂(OH)–SnH₃", "ωB97M-V": 37.1, "PBE0-D3(BJ)": 40.5, "r²SCAN-D4": 34.9, "LC-ωPBE-D3(BJ)": 43.7, "CCSD(T)": 41.5, "ωB97M-V in C-PCM": 30.0}, {"member": "GeH₂(OH)–SnH₃", "ωB97M-V": 77.1, "PBE0-D3(BJ)": 76.8, "r²SCAN-D4": 70.3, "LC-ωPBE-D3(BJ)": 86.0, "ωB97M-V in C-PCM": 72.7}]}]}